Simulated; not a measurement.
{"property": "how strain changes a point defect's energies", "host": "silicon", "formula": "Si", "defect": "an interstitial O paired with an interstitial O", "symbol": "O_i–O_i", "method": "Plane-wave PAW DFT, in a supercell of 256 sites with one k-point away from Γ, Gaussian smearing of 0.01 eV and no symmetry, at 0 K and without vibrations, dispersion or spin–orbit coupling. Each charge starts from its own lowest site, structure and spin, which a search of many sites, rebonded shapes and random moves had found in r²SCAN and HSE06, without strain and with an older build. HSE06 relaxed the atoms to 0.005 eV/Å without strain, and to 0.01 at each strain of the series. DD-r²SCAN and r²SCAN each moved the atoms again, without strain. Each method has its own lattice and elastic constants, and its cutoff's middle is 510 eV in HSE06, 570 eV in DD-r²SCAN and 570 eV in r²SCAN. DD-r²SCAN is a dielectric-dependent global hybrid on r²SCAN, whose 8.5% of exact exchange is the inverse of r²SCAN's optical permittivity. G₀W₀ gives only the slope of the host's gap, on r²SCAN's orbitals and lattice and among 6×6×6 k-points, and warned that its gap or screening isn't converged. Each relaxed cell was searched for lower electronic states. A strained one starts from the unstrained structure and magnetic order, so another form may come lower under strain. Dipoles come from the stress less the perfect supercell's, averaged over the defect's own symmetry.", "known_error": "Against measurements, and as a share of their mean size, HSE06 missed the volumes of 12 dopants in Si, Ge, GaAs and diamond by 20% on average, the pressure shifts of 16 levels in Si, Ge, GaAs and InP by 19%, and the traceless dipoles of 6 defects in Si and diamond by 26%, with every clear sign right. Most of those levels' shifts are largely the band's own. No other host was checked, and so no oxide or nitride.", "definitions": "Strain and stress are positive in tension. The conventional cell's a lies along x and its b in the plane of x and y, and tensors are listed as xx, yy, zz, yz, xz and xy. The elastic dipole is minus the formation energy's slope in the strain, with the atoms' chemical potentials fixed. The relaxation volume is that energy's slope in the pressure, where 1 Å³ is 6.24 meV/GPa. It's the crystal's change of volume at a fixed number of sites. An atom's listed neighbours are only its nearest, and may leave out bonds that are over about a tenth longer. Under biaxial strain the crystal is a film on the named plane with a free face, and under uniaxial stress a bar along the named direction with free sides, both by linear elasticity. Slopes are for the printed orientation under each equivalent plane or direction. The series takes at each sign the one that lowers the energy most, as if the defect could turn.", "notes": [], "host_crystal": {"space_group": "Fd-3m", "a_b_c_Å": {"HSE06": [5.439, 5.439, 5.439], "DD-r²SCAN": [5.438, 5.438, 5.438], "r²SCAN": [5.444, 5.444, 5.444]}, "volume_per_atom_Å3": {"HSE06": 20.11, "DD-r²SCAN": 20.1, "r²SCAN": 20.17}, "bulk_modulus_GPa": {"HSE06": 98, "DD-r²SCAN": 99, "r²SCAN": 97}, "elastic_constants_in_HSE06_GPa": {"C11": 169, "C12": 63, "C44": 81}, "band_gap_eV": {"HSE06": 1.14, "DD-r²SCAN": 1.13, "r²SCAN": 0.77}, "gap_under_pressure_meV_per_GPa": {"HSE06": -17.8, "DD-r²SCAN": -17.0, "r²SCAN": -17.7, "G₀W₀": -15.4}}, "states": [{"charge": 0, "net_spin_μB": 0, "structure_in_HSE06": {"point_group_within_0.04_Å": "m", "in_words": "One O lies between the sites, with 2 Si at 1.62 to 1.65 Å. One O lies between the sites, with 2 Si at 1.61 to 1.63 Å. The host's other largest moves are Si by 0.49 Å, Si by 0.42 Å, Si by 0.37 Å and Si by 0.33 Å.", "nearest_atoms_Å": ["O -0.48 0.81 0.81", "O 0.48 -0.81 -0.81", "Si -0.95 -0.29 -0.28", "Si 1.16 -1.86 -1.86", "Si 0.99 1.34 1.34", "Si -0.42 2.63 2.64"]}, "elastic_dipole_eV": {"HSE06": [12.2, 12.2, 12.2, 7.4, -0.5, -0.5], "DD-r²SCAN": [12.2, 12.2, 12.2, 7.6, -0.5, -0.5], "r²SCAN": [12.0, 11.9, 11.9, 7.5, -0.5, -0.5]}, "relaxation_volume_Å3": {"HSE06": 20.0, "DD-r²SCAN": 19.8, "r²SCAN": 19.8}, "slopes_of_the_formation_energy": {"meV_per_%_of_biaxial_strain": {"(0 0 1), (0 1 0), (1 0 0)": {"HSE06": -154, "DD-r²SCAN": -154, "r²SCAN": -152}}, "meV_per_%_of_strain_under_uniaxial_stress": {"[1 1 0], [1 0 1]": {"HSE06": -66, "DD-r²SCAN": -67, "r²SCAN": -65}, "[1 -1 0], [1 0 -1]": {"HSE06": -78, "DD-r²SCAN": -78, "r²SCAN": -77}, "[0 1 1]": {"HSE06": -150, "DD-r²SCAN": -153, "r²SCAN": -150}, "[0 1 -1]": {"HSE06": 7, "DD-r²SCAN": 9, "r²SCAN": 9}}}}], "agreement_of_the_methods": "Each of the defect's volumes and slopes has 3 methods. Of the 6 that aren't close to zero, they agree on every sign, and their range is a median 2% of the largest size.", "series_in_HSE06": {"hydrostatic_pressure": {"volume_change_%": [-1.5, 0.0, 1.5], "pressure_GPa": [1.52, 0.0, -1.42], "band_gap_eV": [1.109, 1.136, 1.162], "charge_0": {"change_in_formation_energy_meV": [184, 0, -183], "mean_distance_from_O_to_its_2_nearest_Si_Å": [1.629, 1.628, 1.627]}}, "biaxial_strain_on_(0 0 1)_unless_another_is_named": {"strain_%": [-2.0, -1.0, 0.0, 1.0, 2.0], "stress_GPa": [-3.92, -1.9, 0.0, 1.8, 3.49], "volume_change_per_unit_strain": 1.26, "band_gap_eV": [0.89, 1.015, 1.136, 0.965, 0.8], "charge_0": {"change_in_formation_energy_meV": [300, 152, 0, -155, -312], "mean_distance_from_O_to_its_2_nearest_Si_Å": [1.629, 1.629, 1.628, 1.627, 1.627]}}, "uniaxial_stress_along_[1 1 0]_unless_another_is_named": {"strain_%": [-1.0, 0.0, 1.0], "stress_GPa": [-1.76, 0.0, 1.7], "volume_change_per_unit_strain": 0.59, "band_gap_eV": [1.027, 1.136, 1.048], "charge_0": {"direction": ["[0 1 -1]", null, "[0 1 1]"], "change_in_formation_energy_meV": [-8, 0, -151], "mean_distance_from_O_to_its_2_nearest_Si_Å": [1.627, 1.628, 1.627]}}}, "run_times": ["HSE06 relaxation and search for lower states of the perfect supercell, in the DFT code (256 atoms): 48 s on one H200.", "HSE06 relaxation and search for lower states, in the DFT code (258 atoms): 54 s on one H200.", "HSE06 relaxations and searches for lower states under strain of the perfect supercell, in the DFT code, 3 runs (256 atoms): 83 to 147 s each on one H200.", "HSE06 relaxations and searches for lower states under strain of the perfect supercell, in the DFT code (256 atoms): 84 s on one H100.", "HSE06 relaxations and searches for lower states under strain, in the DFT code (258 atoms): 425 s on one H200.", "DD-r²SCAN relaxation and search for lower states of the perfect supercell, in the DFT code (256 atoms): 62 s on one H200.", "DD-r²SCAN relaxation and search for lower states, in the DFT code (258 atoms): 66 s on one H200.", "r²SCAN relaxation and search for lower states of the perfect supercell, in the DFT code (256 atoms): 229 s on 16 vCPUs (AMD EPYC).", "r²SCAN relaxation and search for lower states, in the DFT code (258 atoms): 219 s on 16 vCPUs (AMD EPYC)."]}